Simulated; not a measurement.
{"formula": "Ca3Ir(CN)3", "space_group": "P6_3/m", "property": "Seebeck coefficient against doping and temperature", "of": {"carriers": "holes"}, "method": {"name": "Boltzmann equation at a constant relaxation time, on r²SCAN's bands with spin–orbit coupling", "program": "The DFT code and BoltzTraP2 26.3.1", "known_error": "In our tests on 18 doped crystals with gaps under 1 eV in r²SCAN, it missed 76 measured coefficients by 24 μV/K in the median, and nine in ten by under 100."}, "notes": ["BoltzTraP2 interpolated the bands from 99 k-points that symmetry leaves distinct, and misses further points near the edges by about 1 meV.", "Each mass is that of one parabolic band with as many holes and the same conductivity or Seebeck coefficient. Those are of the holes alone, and count the undoped crystal's own among them.", "The values without an axis are for grains of all orientations side by side.", "While one sign of carrier conducts, the coefficient depends on how the relaxation time changes with energy, and not on its length. The second set of values has scattering in proportion to the density of states, which in doped crystals missed measurements by more, nearly always falling short, and sometimes had the wrong sign.", "Doping only moves the Fermi level in the static crystal's bands, which is crude at 10²¹ per cm³. Phonon drag and polarons are left out, and whether the crystal can be so doped or so heated isn't calculated."], "caution": "Some of these results are doubtful; see the notes after them.", "structure": {"cell": {"a": 8.564, "c": 5.067}, "sites": [["Ca", "6h", 0.3566, 0.0626, 0.25], ["Ir", "2c", "1/3", "2/3", 0.25], ["C", "6h", 0.1353, 0.7044, 0.25], ["N", "6h", 0.0185, 0.748, 0.25]], "relaxed_in": "r²SCAN", "starting_structure": "a guess, made by putting other elements into a known structure and scaling its cell"}, "values": {"net_doping_per_cm3": [1e+18, 1e+19, 1e+20, 1e+21], "seebeck_coefficient_microvolt_per_K": {"300 K": [771, 572, 374, 177], "600 K": [793, 608, 409, 208], "900 K": [-301, 476, 417, 216]}, "seebeck_coefficient_with_scattering_by_density_of_states_microvolt_per_K": {"300 K": [739, 541, 345, 160], "600 K": [440, 611, 417, 222], "900 K": [-551, -362, 404, 244]}, "seebeck_coefficient_by_axis_microvolt_per_K": {"a": {"300 K": [776, 577, 379, 182], "600 K": [796, 613, 415, 213], "900 K": [-334, 460, 421, 220]}, "c": {"300 K": [758, 560, 362, 164], "600 K": [785, 594, 395, 192], "900 K": [-137, 524, 406, 203]}}, "conductivity_over_relaxation_time_1e18_per_ohm_m_s": {"300 K": [0.0087, 0.087, 0.87, 8.2], "600 K": [0.0065, 0.064, 0.64, 6.0], "900 K": [0.041, 0.057, 0.5, 4.7]}, "conductivity_over_relaxation_time_by_axis_1e18_per_ohm_m_s": {"a": {"300 K": [0.0091, 0.091, 0.91, 8.7], "600 K": [0.0071, 0.07, 0.7, 6.7], "900 K": [0.051, 0.064, 0.56, 5.3]}, "c": {"300 K": [0.0079, 0.079, 0.78, 7.1], "600 K": [0.0053, 0.052, 0.52, 4.8], "900 K": [0.02, 0.041, 0.38, 3.5]}}, "undoped_seebeck_coefficient_microvolt_per_K": {"600 K": -558, "900 K": -418}, "undoped_seebeck_coefficient_with_scattering_by_density_of_states_microvolt_per_K": {"600 K": -782, "900 K": -526}, "undoped_seebeck_coefficient_by_axis_microvolt_per_K": {"a": {"600 K": -595, "900 K": -438}, "c": {"600 K": -367, "900 K": -310}}, "undoped_conductivity_over_relaxation_time_1e18_per_ohm_m_s": {"600 K": 0.0015, "900 K": 0.052}, "undoped_conductivity_over_relaxation_time_by_axis_1e18_per_ohm_m_s": {"a": {"600 K": 0.0019, "900 K": 0.066}, "c": {"600 K": 0.00074, "900 K": 0.024}}, "undoped_carriers_of_each_sign_per_cm3": {"600 K": 3.4e+16, "900 K": 1.3e+18}, "fermi_level_below_the_valence_band_top_eV": {"300 K": [-0.17, -0.12, -0.05, 0.01], "600 K": [-0.4, -0.28, -0.16, -0.03], "900 K": [-0.58, -0.45, -0.27, -0.09]}, "conductivity_mass_in_electron_masses": {"300 K": [3.2, 3.2, 3.2, 3.5], "600 K": [4.4, 4.4, 4.4, 4.7], "900 K": [5.6, 5.6, 5.6, 6.0]}, "seebeck_mass_in_electron_masses": {"300 K": [8.6, 8.5, 8.5, 7.8], "600 K": [5.6, 5.6, 5.6, 5.1], "900 K": [4.0, 4.0, 4.0, 3.7]}, "highest_power_factor_over_relaxation_time_1e10_W_per_m_K2_s": {"300 K": 26, "600 K": 26, "900 K": 22}, "doping_at_that_power_factor_per_cm3": {"300 K": 9e+20, "600 K": 1e+21, "900 K": 1e+21}, "seebeck_coefficient_at_that_power_factor_microvolt_per_K": {"300 K": 183, "600 K": 208, "900 K": 216}, "gap_of_these_bands_eV": 0.95}, "ground_state": {"method": "r²SCAN", "program": "dft", "energy_above_hull_meV_per_atom": 13, "magnetic_order": "none"}, "notes_on_the_results": {"notes": ["The undoped crystal's own electrons and holes change the coefficient by 10 μV/K or more up to 10¹⁸ per cm³ at 600 K and up to 10¹⁹ at 900 K, and the second set's often at heavier doping and lower temperature too. Those values, of which some even have their sign reversed, hang on the gap, and on giving electrons and holes the same relaxation time. r²SCAN usually makes a gap too narrow. HSE06 gives these bands a gap of 1.43 eV.", "The bands have a gap of 0.95 eV, against a gap of 0.95 eV without spin–orbit coupling.", "Within 0.3 eV of their top, the valence bands have maxima at a point near k = (0.33, 0.33, 0.24) (4 valleys, shared by 2 bands). Here k is in the reciprocal axes of the conventional cell. Valleys with a barrier of under 15 meV between them count as one.", "The undoped values hang on the gap, and the coefficient above all on the assumption that electrons and holes have the same relaxation time. At 600 K they hold only for a perfect crystal, since a real one's defects can outnumber so few carriers. At 600 K the coefficient can be tens of μV/K off, since the sums count no state over 18 kT from the Fermi level. At 300 K the gap is too wide for the sums to give them.", "The highest power factor is sought among the dopings of 10¹⁷ to 10²¹ per cm³ that give the coefficient the carriers' own sign, and leave the Fermi level within 0.5 eV of the gap. At 600 and 900 K it is still rising at one of those limits.", "The remaining notes are on the crystal's structure and ground state.", "At its size, the gap in r²SCAN is typically 20 to 40% too narrow, by our tests, and can be under half the real one."]}, "run_times": {"this_property": ["r²SCAN+SOC single point with band energies, 2 runs (20 atoms, 96 k-points): 25 s (bands at 25 k-points) and 56 s (bands at 114 k-points) on 16 vCPUs (AMD EPYC).", "BoltzTraP2, band interpolation and Boltzmann transport (20 atoms, 5 bands, 99 irreducible k-points): 3 s on 4 vCPUs (Intel Xeon).", "BoltzTraP2, band interpolation and search for valleys (20 atoms, 5 bands, 99 irreducible k-points): 2 s on 4 vCPUs (Intel Xeon).", "Together these used 22 vCPU-minutes."]}}